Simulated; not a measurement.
{"series": "Ordered monolayers: R–PO(OH)₂ → RPO₃H* + ½ H₂; bare TiN(100); 4.48 molecules per nm²", "what_changes": "the tail", "about": "These values are gathered from the members' own records, and the series may have further members that aren't given here. A pair of members is compared in the methods that have both. The methods disagree on it if two put it in opposite orders, each by more than any stated margin, and it's otherwise too close to tell if one is within that margin. Signs are counted likewise. A percentage is null where the mean size is within the margin. Agreement between methods doesn't show that they're right.", "quantities": [{"quantity": "the energy of the equation, per molecule, in eV", "methods_and_checks": ["Plane-wave PAW DFT in VASP 6.6.1, at 0 K with no vibrations. rev-vdW-DF2 relaxed the structures, and r²SCAN+rVV10, optB88-vdW and BEEF-vdW are single points on those. These calculations missed our marks against measured monolayers, as their changes of work function are off by 69 to 87%, mostly too negative, and their energies are unchecked. A second, harder search of 55 random layers found a packing over 0.1 eV lower for 3 of them, by up to 0.3 eV (16%). It moved their changes of work function, which depend strongly on the packing, by about 0.14 eV (12%) on average, and by up to 1.6 eV."], "members": [{"member": "R = ethyl", "rev-vdW-DF2": -3.17, "r²SCAN+rVV10": -3.51, "optB88-vdW": -3.45, "BEEF-vdW": -2.74}, {"member": "R = butyl", "rev-vdW-DF2": -3.3, "r²SCAN+rVV10": -3.65, "optB88-vdW": -3.64, "BEEF-vdW": -2.83}, {"member": "R = phenyl", "rev-vdW-DF2": -3.25, "r²SCAN+rVV10": -3.63, "optB88-vdW": -3.6, "BEEF-vdW": -2.63}, {"member": "R = benzyl", "rev-vdW-DF2": -3.36, "r²SCAN+rVV10": -3.73, "optB88-vdW": -3.75, "BEEF-vdW": -2.74}, {"member": "R = octyl", "rev-vdW-DF2": -3.65, "r²SCAN+rVV10": -4.01, "optB88-vdW": -4.13, "BEEF-vdW": -3.1}, {"member": "R = 11-aminoundecyl", "rev-vdW-DF2": -4.04, "r²SCAN+rVV10": -4.42, "optB88-vdW": -4.66, "BEEF-vdW": -3.4}, {"member": "R = 11-hydroxyundecyl", "rev-vdW-DF2": -4.02, "r²SCAN+rVV10": -4.4, "optB88-vdW": -4.63, "BEEF-vdW": -3.37}, {"member": "R = undec-10-enyl", "rev-vdW-DF2": -3.79, "r²SCAN+rVV10": -4.19, "optB88-vdW": -4.38, "BEEF-vdW": -3.04}, {"member": "R = undecyl", "rev-vdW-DF2": -3.92, "r²SCAN+rVV10": -4.29, "optB88-vdW": -4.51, "BEEF-vdW": -3.3}, {"member": "R = 12,12,12-trifluorododecyl", "rev-vdW-DF2": -3.99, "r²SCAN+rVV10": -4.4, "optB88-vdW": -4.66, "BEEF-vdW": -3.37}, {"member": "R = biphenyl-4-yl", "rev-vdW-DF2": -3.57, "r²SCAN+rVV10": -3.96, "optB88-vdW": -4.05, "BEEF-vdW": -2.77}, {"member": "R = dodecyl", "rev-vdW-DF2": -4.01, "r²SCAN+rVV10": -4.38, "optB88-vdW": -4.63, "BEEF-vdW": -3.36}, {"member": "R = octadecyl", "rev-vdW-DF2": -4.55, "r²SCAN+rVV10": -4.93, "optB88-vdW": -5.39, "BEEF-vdW": -3.76}], "agreement": {"margin": 0.1, "all methods": {"on_each_member's_sign": {"agree": 13, "disagree": 0}, "on_each_pair's_order": {"agree": 56, "disagree": 1, "too_close_to_tell": 21}}, "r²SCAN+rVV10 against rev-vdW-DF2": {"on_each_member's_sign": {"agree": 13, "disagree": 0}, "on_each_pair's_order": {"agree": 63, "disagree": 0, "too_close_to_tell": 15}, "mean_difference": -0.375, "mean_absolute_difference_as_percent_of_the_mean_size": 10.0, "mean_absolute_difference_in_changes_between_members_as_percent_of_their_mean_size": 4.7}, "optB88-vdW against rev-vdW-DF2": {"on_each_member's_sign": {"agree": 13, "disagree": 0}, "on_each_pair's_order": {"agree": 65, "disagree": 0, "too_close_to_tell": 13}, "mean_difference": -0.528, "mean_absolute_difference_as_percent_of_the_mean_size": 14.1, "mean_absolute_difference_in_changes_between_members_as_percent_of_their_mean_size": 39.4}, "BEEF-vdW against rev-vdW-DF2": {"on_each_member's_sign": {"agree": 13, "disagree": 0}, "on_each_pair's_order": {"agree": 58, "disagree": 0, "too_close_to_tell": 20}, "mean_difference": 0.632, "mean_absolute_difference_as_percent_of_the_mean_size": 16.9, "mean_absolute_difference_in_changes_between_members_as_percent_of_their_mean_size": 26.4}}}, {"quantity": "the change of work function, in eV", "methods_and_checks": ["Plane-wave PAW DFT in VASP 6.6.1, at 0 K with no vibrations. rev-vdW-DF2 relaxed the structures, and r²SCAN+rVV10, optB88-vdW and BEEF-vdW are single points on those. These calculations missed our marks against measured monolayers, as their changes of work function are off by 69 to 87%, mostly too negative, and their energies are unchecked. A second, harder search of 55 random layers found a packing over 0.1 eV lower for 3 of them, by up to 0.3 eV (16%). It moved their changes of work function, which depend strongly on the packing, by about 0.14 eV (12%) on average, and by up to 1.6 eV."], "members": [{"member": "R = ethyl", "rev-vdW-DF2": 0.39, "r²SCAN+rVV10": 0.55, "optB88-vdW": 0.43, "BEEF-vdW": 0.53}, {"member": "R = butyl", "rev-vdW-DF2": 0.37, "r²SCAN+rVV10": 0.53, "optB88-vdW": 0.42, "BEEF-vdW": 0.51}, {"member": "R = phenyl", "rev-vdW-DF2": 0.07, "r²SCAN+rVV10": 0.21, "optB88-vdW": 0.12, "BEEF-vdW": 0.21}, {"member": "R = benzyl", "rev-vdW-DF2": 0.59, "r²SCAN+rVV10": 0.74, "optB88-vdW": 0.63, "BEEF-vdW": 0.71}, {"member": "R = octyl", "rev-vdW-DF2": 0.37, "r²SCAN+rVV10": 0.53, "optB88-vdW": 0.41, "BEEF-vdW": 0.51}, {"member": "R = 11-aminoundecyl", "rev-vdW-DF2": 0.27, "r²SCAN+rVV10": 0.41, "optB88-vdW": 0.32, "BEEF-vdW": 0.42}, {"member": "R = 11-hydroxyundecyl", "rev-vdW-DF2": 0.87, "r²SCAN+rVV10": 1.02, "optB88-vdW": 0.93, "BEEF-vdW": 1.01}, {"member": "R = undec-10-enyl", "rev-vdW-DF2": 0.7, "r²SCAN+rVV10": 0.86, "optB88-vdW": 0.74, "BEEF-vdW": 0.83}, {"member": "R = undecyl", "rev-vdW-DF2": 0.37, "r²SCAN+rVV10": 0.53, "optB88-vdW": 0.42, "BEEF-vdW": 0.52}, {"member": "R = 12,12,12-trifluorododecyl", "rev-vdW-DF2": 2.28, "r²SCAN+rVV10": 2.46, "optB88-vdW": 2.34, "BEEF-vdW": 2.44}, {"member": "R = biphenyl-4-yl", "rev-vdW-DF2": -0.02, "r²SCAN+rVV10": 0.12, "optB88-vdW": 0.03, "BEEF-vdW": 0.13}, {"member": "R = dodecyl", "rev-vdW-DF2": 0.39, "r²SCAN+rVV10": 0.55, "optB88-vdW": 0.44, "BEEF-vdW": 0.53}, {"member": "R = octadecyl", "rev-vdW-DF2": 0.37, "r²SCAN+rVV10": 0.53, "optB88-vdW": 0.42, "BEEF-vdW": 0.51}], "agreement": {"margin": 0.3, "all methods": {"on_each_member's_sign": {"agree": 10, "disagree": 0, "too_close_to_tell": 3}, "on_each_pair's_order": {"agree": 38, "disagree": 0, "too_close_to_tell": 40}}, "r²SCAN+rVV10 against rev-vdW-DF2": {"on_each_member's_sign": {"agree": 10, "disagree": 0, "too_close_to_tell": 3}, "on_each_pair's_order": {"agree": 41, "disagree": 0, "too_close_to_tell": 37}, "mean_difference": 0.155, "mean_absolute_difference_as_percent_of_the_mean_size": 28.6, "mean_absolute_difference_in_changes_between_members_as_percent_of_their_mean_size": 2.3}, "optB88-vdW against rev-vdW-DF2": {"on_each_member's_sign": {"agree": 10, "disagree": 0, "too_close_to_tell": 3}, "on_each_pair's_order": {"agree": 40, "disagree": 0, "too_close_to_tell": 38}, "mean_difference": 0.0485, "mean_absolute_difference_as_percent_of_the_mean_size": 8.9, "mean_absolute_difference_in_changes_between_members_as_percent_of_their_mean_size": 1.4}, "BEEF-vdW against rev-vdW-DF2": {"on_each_member's_sign": {"agree": 10, "disagree": 0, "too_close_to_tell": 3}, "on_each_pair's_order": {"agree": 38, "disagree": 0, "too_close_to_tell": 40}, "mean_difference": 0.142, "mean_absolute_difference_as_percent_of_the_mean_size": 26.1, "mean_absolute_difference_in_changes_between_members_as_percent_of_their_mean_size": 2.0}}}]}